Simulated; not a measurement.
{"formula": "BaSrSiO4", "space_group": "P2_12_12_1", "property": "orbital make-up of the electronic states", "method": {"name": "r²SCAN, with Löwdin's projections of the states", "program": "our DFT code", "known_error": "In our tests on 61 crystals, our DFT code and VASP agreed within 0.05 eV on a centre and 1 point on a share nine times in ten, but another choice of orbitals often changes a share by 10 to 60% of itself, and typically moves a centre by 0.1 eV, or by 0.3 for an early metal's d and 0.7 for a metal's p."}, "notes": ["Our DFT code projects the states on free atoms' orbitals, made orthogonal by Löwdin's method, and our own script averages over energy, so counts and shares are approximate.", "A shell's centre is the mean energy of the middle 80% of its filled states, over all its element's atoms, and its marks are the means around their 10% and 90% points. Its count includes its share of the bonds, so a formally empty shell has one too.", "What a shell has below the lowest energy that is counted, as in the 2s bands of N, O and F, is left out, so its count can be short.", "Energies are from the valence-band top, and states are counted down to −12 eV, or −17 for Ba 5p. A shell may have gaps between its marks, so its centre is a mean and needn't be a level. Weight in a distant band can pull a mark far out, and the centre too.", "The shares of the highest filled and the lowest empty state are means over any states that are degenerate with them. Those within 0.3 eV can differ, since a flatter band nearby can outweigh that state.", "The rest of the states lies in shells that aren't named, such as most elements' outer s, or in no orbital, as between the atoms. At the lowest empty state it is so large that the named shells are a poor description. Most metals' empty p shells aren't projected on, so their neighbours' counts and shares take in part of that weight.", "The empty d shells of Ba and Sr are projected on for the shares, and not for the counts.", "The d shells of Ba and Sr are wide enough to take in part of the neighbours' states, so their weight in the filled states can be too high.", "These states are calculated without spin–orbit coupling, which would split Ba 5p.", "The remaining notes are on the crystal's structure and ground state.", "The gap in r²SCAN is typically 20 to 30% too narrow, by our tests."], "structure": {"cell": {"a": 5.754, "b": 7.335, "c": 9.818}, "sites": [["Ba", "4a", 0.0119, 0.0877, 0.4147], ["Sr", "4a", 0.0152, 0.2508, 0.8031], ["Si", "4a", 0.0152, 0.5261, 0.419], ["O", "4a", 0.0072, 0.4335, 0.5717], ["O", "4a", 0.0622, 0.7434, 0.4304], ["O", "4a", 0.228, 0.9759, 0.1593], ["O", "4a", 0.2345, 0.4371, 0.3357]], "relaxed_in": "r²SCAN", "starting_structure": "a guess, made by putting other elements into another crystal's structure, and relaxing or resizing it with learned potentials"}, "values": {"filled_shells": {"Ba 5p": {"electrons_per_atom": 5.9, "centre_eV": -10.55, "lower_mark_eV": -10.7, "upper_mark_eV": -9.5}, "Si 3p": {"electrons_per_atom": 0.9, "centre_eV": -3.34, "lower_mark_eV": -4.9, "upper_mark_eV": -2.2}, "O 2p": {"electrons_per_atom": 5.3, "centre_eV": -1.8, "lower_mark_eV": -4.1, "upper_mark_eV": -0.4}}, "shares_within_0.3_eV_of_the_valence_band_top_percent": {"O 2p": 95, "Ba 5d": 1, "Sr 4d": 1, "the rest": 2}, "shares_within_0.3_eV_of_the_conduction_band_bottom_percent": {"Ba 5d": 62, "Sr 4d": 16, "O 2p": 5, "Si 3p": 1, "the rest": 16}, "shares_of_the_highest_filled_state_percent": {"O 2p": 96, "Sr 4d": 2, "the rest": 2}, "shares_of_the_lowest_empty_state_percent": {"Sr 4d": 10, "Ba 5d": 7, "O 2p": 1, "Si 3p": 1, "the rest": 80}}, "ground_state": {"method": "r²SCAN", "program": "our DFT code", "energy_above_hull_meV_per_atom": 0, "magnetic_order": "none"}, "notes_on_the_results": {"notes": ["The highest energy at which Ba 5p holds most of the states is −10.31 eV, and the next band begins 4.75 eV above that."]}, "run_times": {"this_property": ["Our DFT code, r²SCAN single point with density of states, 2 runs (28 atoms, 60 k-points, 480-point k-mesh for the density of states): 97 s to 2.6 min each on 16 vCPUs (AMD EPYC).", "Of these, the runs added for the analysis of the shells (methods run: r²SCAN) used 26 vCPU-minutes.", "Of these, the runs added for the analysis of the band edges (methods run: r²SCAN) used 41 vCPU-minutes.", "A calculation may also rest on runs that weren't added for it."]}}